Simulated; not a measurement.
{"subject": "Diffusion of P in place of Al, with one Al vacancy, along the Σ3 (112)[1-10] symmetric tilt boundary of Al3Sc (L12)", "series": ["Vacancies, alone or with a guest, diffusing along the Σ3 (112)[1-10] symmetric tilt boundary of Al3Sc (L12), in which the moving element changes", "Diffusion of P in place of Al, with one Al vacancy, along grain boundaries of Al3Sc (L12), in which the boundary changes"], "method": "Plane-wave PAW r²SCAN, at a cutoff of 330 eV, with no spin–orbit coupling, zero-point energy, tunnelling or entropy. The periodic cell has 240 sites and one defect, 13.6 Å from its images. Its size is fixed, as are the atoms at its second boundary, 12.8 Å away. The perfect crystal's cell has 108 sites, and meshes that are about as dense. A learned potential proposed the defect's forms and the hops between them, some of several atoms at once, within about 4.5 Å of the boundary. An optimiser of ours then relaxed on r²SCAN's forces the forms that might be lowest, and the forms and saddles of the lowest routes, aiming at 0.03 eV/Å, on 2 k-points and with a Gaussian smearing of 0.25 eV. Those runs had no spin. It passed by those of the host's hops that the potential, corrected by the case's DFT results, put about 0.3 eV or more under their route's top. Hops in which atoms pass from site to site in a ring round the cell, or that take an antisite about half its width from the rest of the defect, were left out. Each relaxed hop was traced from end to end, in steps that move no atom by more than about 1 Å, so a short one may have no points but its ends and its top. No frequencies were calculated. Each energy is a single point on 15 k-points, with a search for lower electronic states, extrapolated from a smearing of 0.15 eV. There the program solves a few k-points and interpolates to the rest, and the search's trials take a coarser mesh. The other methods are such single points on r²SCAN's deciding structures, on 15 k-points, scaled to their own volume of Al3Sc: PBEsol (300 eV, lengths × 0.9961) and RPBE (300 eV, lengths × 1.0128). Lengths, charges and moments are r²SCAN's. A route is a chain of hops that carries P on without end, at least partly along the named direction, and its migration barrier is its highest point over that defect's lowest form. A guest and its vacancy or extra atom travel together, within about half the cell's width, so routes on which they part are left out. Of the host's atoms only Al was sent from site to site, so forms and routes with antisites weren't sought, though any that turned up count. They could raise or lower the barrier. Each migration barrier counts from the lowest state in its own cell, so where the boundary binds the mover it can have a higher one than the crystal and still carry more.", "known_errors": "In random cases without a gap, a second search, twice as hard and on another potential, changed the easiest direction's value by 0.03 eV on average (2% of the mean value), and by over 0.1 eV in 4 of 32, and the other direction's by 0.02 eV on average (1% of the mean value), and by over 0.1 eV in 3 of 32. In tests, mostly of metals' grain boundaries, a new search in a cell of about twice the area changed the easiest direction's value by 0.15 eV on average (8% of the mean value), and by over 0.1 eV in 7 of 12, and the other direction's by 0.13 eV on average (6% of the mean value), and by over 0.1 eV in 3 of 11. One ordered boundary or interface at 0 K isn't a real one, which is more disordered and has many routes. ", "lab_check": "Too few measurements could be compared to pass or fail our migration barriers in conducting compounds. The mean error of r²SCAN was 1.56 eV for 3 loosely measured activation energies of guests in films of TiN (205% of their size, with all of ours too high). Such measurements disagree widely, and a film may have open gaps between its grains.", "clean_boundary": {"method": "r²SCAN", "crystal": "L12", "sigma": 3, "disorientation_deg": 60.0, "energy_J_m2": 0.94, "excess_volume_A": 0.29, "roomiest_hole_radius_A": 2.17, "roomiest_hole_radius_in_the_bulk_A": 2.04, "repeat_in_coincidence_cells": 2, "found_by": "A search of 9,263 trials on interatomic potentials, ranked by the learned PET-MAD, varied the grains' slide, the boundary's number of atoms and its repeat, at the crystal's composition. r²SCAN relaxed the lowest candidates, and this is the lowest of those that ended soundly, or the simplest that ties with it. Another form lies within 3% of its energy.", "parted_faces": "That work of separation is to the faces that its cut leaves. "}, "in_the_perfect_crystal": [{"defect": "P in place of Al, with one Al vacancy", "searched": {"PET-MAD": {"starts": 30, "forms": 9, "paths": 18}, "r²SCAN": {"forms": 3, "paths": 3, "further_tops_looked_at": 2}}, "forms": [{"form": "A", "P": {"neighbours_A": {"Sc": [2.74, 2.74, 2.78, 2.78], "Al": [2.89, 2.89, 2.93, 2.97, 2.97, 2.99, 2.99]}, "next_atom_beyond_those_A": 4.01, "Voronoi_volume_A3": 18.0, "from_the_nearest_Al_site_A": 0.05, "Bader_charge_e": -1.65}, "emptiest_Al_site_before_it_was_emptied": {"neighbours_A": {"Sc": [2.89, 2.89, 2.89, 2.89], "Al": [2.89, 2.89, 2.89, 2.89, 2.89, 2.89, 2.89, 2.89]}, "next_atom_beyond_those_A": 4.09, "Voronoi_volume_A3": 17.1}, "nearest_atom_to_that_site_now_A": 2.81, "P_to_that_A": 2.85, "over_the_lowest_form_eV": {"r²SCAN": 0.0}}, {"form": "B", "P": {"neighbours_A": {"Sc": [2.73, 2.75, 2.78, 2.78], "Al": [2.93, 2.93, 2.94, 2.94, 2.96, 2.96, 2.96, 2.96]}, "next_atom_beyond_those_A": 4.06, "Voronoi_volume_A3": 16.9, "from_the_nearest_Al_site_A": 0.02, "Bader_charge_e": -1.65}, "emptiest_Al_site_before_it_was_emptied": {"neighbours_A": {"Sc": [2.89, 2.89, 2.89, 2.89], "Al": [2.89, 2.89, 2.89, 2.89, 2.89, 2.89, 2.89, 2.89]}, "next_atom_beyond_those_A": 4.09, "Voronoi_volume_A3": 17.1}, "nearest_atom_to_that_site_now_A": 2.84, "P_to_that_A": 5.8, "over_the_lowest_form_eV": {"r²SCAN": 0.3}}, {"form": "C", "P": {"neighbours_A": {"Sc": [2.75, 2.77, 2.77, 2.77], "Al": [2.91, 2.92, 2.92, 2.94, 2.97, 2.97, 2.98, 2.98]}, "next_atom_beyond_those_A": 4.06, "Voronoi_volume_A3": 16.9, "from_the_nearest_Al_site_A": 0.03, "Bader_charge_e": -1.66}, "emptiest_Al_site_before_it_was_emptied": {"neighbours_A": {"Sc": [2.89, 2.89, 2.89, 2.89], "Al": [2.89, 2.89, 2.89, 2.89, 2.89, 2.89, 2.89, 2.89]}, "next_atom_beyond_those_A": 4.09, "Voronoi_volume_A3": 17.1}, "nearest_atom_to_that_site_now_A": 2.84, "P_to_that_A": 4.99, "over_the_lowest_form_eV": {"r²SCAN": 0.33}}], "main_hops": [{"hop": 1, "between_forms": ["A", "A"], "atoms_that_move_A": [["P", 2.81]], "P_at_the_top": {"neighbours_A": {"Al": [2.41, 2.42, 2.82, 2.82], "Sc": [2.67, 2.67]}, "next_atom_beyond_those_A": 3.65, "Voronoi_volume_A3": 20.4, "Bader_charge_e": -1.9}, "top_over_its_two_ends_eV": {"r²SCAN": [0.77, 0.77]}, "top_over_the_lowest_form_eV": {"r²SCAN": 0.77}}, {"hop": 2, "between_forms": ["C", "B"], "atoms_that_move_A": [["Al", 2.8]], "Al_at_the_top": {"neighbours_A": {"Al": [2.54, 2.56, 3.0, 3.0], "Sc": [2.76, 2.84]}, "next_atom_beyond_those_A": 3.35, "Voronoi_volume_A3": 21.9, "Bader_charge_e": -0.68}, "top_over_its_two_ends_eV": {"r²SCAN": [0.96, 0.99]}, "top_over_the_lowest_form_eV": {"r²SCAN": 1.29}}], "lowest_route_in_any_direction": {"hops_in_a_repeat": 8, "repeat_A": 4.09, "highest_hop": 2, "migration_barrier_eV": {"r²SCAN": 1.29, "PBEsol": 1.14, "RPBE": 1.08}}}], "at_the_boundary": [{"defect": "P in place of Al, with one Al vacancy", "searched": {"PET-MAD": {"starts": 292, "forms": 277, "paths": 380}, "r²SCAN": {"forms": 21, "paths": 18, "further_tops_looked_at": 9}}, "forms": [{"form": "A", "P": {"height_A": 0.48, "neighbours_A": {"Sc": [2.61, 2.65, 2.73, 2.76], "Al": [2.64, 2.73, 2.73, 2.88, 3.08]}, "next_atom_beyond_those_A": 3.71, "Voronoi_volume_A3": 17.2, "from_the_nearest_Al_site_A": 0.1, "Bader_charge_e": -2.05}, "emptiest_Al_site_before_it_was_emptied": {"height_A": 0.35, "neighbours_A": {"Al": [2.67, 2.78, 2.78, 2.82, 2.85, 2.9, 2.91], "Sc": [2.77, 2.79, 2.84]}, "next_atom_beyond_those_A": 3.46, "Voronoi_volume_A3": 17.1}, "nearest_atom_to_that_site_now_A": 2.55, "P_to_that_A": 2.94, "over_the_lowest_form_eV": {"r²SCAN": 0.0}}, {"form": "B", "P": {"height_A": 0.42, "neighbours_A": {"Al": [2.6, 2.73, 2.75, 2.89, 3.02], "Sc": [2.63, 2.63, 2.71, 2.79]}, "next_atom_beyond_those_A": 3.64, "Voronoi_volume_A3": 17.1, "from_the_nearest_Al_site_A": 0.08, "Bader_charge_e": -2.05}, "emptiest_Al_site_before_it_was_emptied": {"height_A": 0.42, "neighbours_A": {"Al": [2.72, 2.72, 2.73, 2.76, 2.91, 2.97], "Sc": [2.76, 2.79, 2.88, 2.93]}, "next_atom_beyond_those_A": 3.67, "Voronoi_volume_A3": 17.3}, "nearest_atom_to_that_site_now_A": 2.53, "P_to_that_A": 2.97, "over_the_lowest_form_eV": {"r²SCAN": 0.11}}, {"form": "C", "P": {"height_A": 0.38, "neighbours_A": {"Al": [2.6, 2.68, 2.72, 2.8, 2.9, 2.93], "Sc": [2.61, 2.65, 2.74]}, "next_atom_beyond_those_A": 3.57, "Voronoi_volume_A3": 16.9, "from_the_nearest_Al_site_A": 0.11, "Bader_charge_e": -2.03}, "emptiest_Al_site_before_it_was_emptied": {"height_A": 0.42, "neighbours_A": {"Al": [2.72, 2.72, 2.73, 2.76, 2.91, 2.97], "Sc": [2.76, 2.79, 2.88, 2.93]}, "next_atom_beyond_those_A": 3.67, "Voronoi_volume_A3": 17.3}, "nearest_atom_to_that_site_now_A": 2.55, "P_to_that_A": 3.01, "over_the_lowest_form_eV": {"r²SCAN": 0.22}}, {"form": "D", "P": {"height_A": 0.92, "neighbours_A": {"Al": [2.57, 2.65, 2.73, 2.9, 2.95, 3.13, 3.21], "Sc": [2.81, 2.81, 2.92]}, "next_atom_beyond_those_A": 3.8, "Voronoi_volume_A3": 18.4, "from_the_nearest_Al_site_A": 0.23, "Bader_charge_e": -1.86}, "emptiest_Al_site_before_it_was_emptied": {"height_A": 0.87, "neighbours_A": {"Sc": [2.82, 2.82, 3.1], "Al": [2.84, 2.84, 2.9, 2.9, 2.98, 2.98, 3.04, 3.04]}, "next_atom_beyond_those_A": 3.5, "Voronoi_volume_A3": 18.5}, "nearest_atom_to_that_site_now_A": 2.71, "P_to_that_A": 3.13, "over_the_lowest_form_eV": {"r²SCAN": 0.86}}, {"form": "E", "P": {"height_A": 1.29, "neighbours_A": {"Sc": [2.66, 2.66, 2.8], "Al": [2.67, 2.67, 2.72, 2.73, 3.08, 3.08, 3.4, 3.4]}, "next_atom_beyond_those_A": 3.81, "Voronoi_volume_A3": 17.8, "from_the_nearest_Al_site_A": 0.43, "Bader_charge_e": -1.87}, "emptiest_Al_site_before_it_was_emptied": {"height_A": 1.91, "neighbours_A": {"Al": [2.67, 2.67, 2.82, 2.82, 2.83, 2.83, 2.92, 2.92], "Sc": [2.84, 2.9, 2.9]}, "next_atom_beyond_those_A": 3.89, "Voronoi_volume_A3": 16.6}, "nearest_atom_to_that_site_now_A": 2.54, "P_to_that_A": 4.17, "over_the_lowest_form_eV": {"r²SCAN": 1.02}}, {"form": "F", "P": {"height_A": 1.26, "neighbours_A": {"Sc": [2.64, 2.71, 2.86], "Al": [2.7, 2.71, 2.74, 2.76, 3.03, 3.11, 3.44]}, "next_atom_beyond_those_A": 3.84, "Voronoi_volume_A3": 19.1, "from_the_nearest_Al_site_A": 0.4, "Bader_charge_e": -1.82}, "emptiest_Al_site_before_it_was_emptied": {"height_A": 0.89, "neighbours_A": {"Al": [2.73, 2.76, 2.79, 2.85, 2.86, 2.91, 2.92, 3.04], "Sc": [2.95, 2.98, 3.08]}, "next_atom_beyond_those_A": 3.94, "Voronoi_volume_A3": 17.8}, "nearest_atom_to_that_site_now_A": 2.77, "P_to_that_A": 3.27, "over_the_lowest_form_eV": {"r²SCAN": 1.09}}, {"form": "G", "P": {"height_A": 1.21, "neighbours_A": {"Sc": [2.66, 2.68, 2.73], "Al": [2.75, 2.75, 2.78, 2.82, 2.97, 2.98]}, "next_atom_beyond_those_A": 3.47, "Voronoi_volume_A3": 18.5, "from_the_nearest_Al_site_A": 0.45, "Bader_charge_e": -1.73}, "emptiest_Al_site_before_it_was_emptied": {"height_A": 2.32, "neighbours_A": {"Al": [2.73, 2.83, 2.84, 2.87, 2.93, 3.08, 3.17, 3.46, 3.5], "Sc": [2.83, 2.93, 3.09, 3.48]}, "next_atom_beyond_those_A": 3.93, "Voronoi_volume_A3": 18.9}, "nearest_atom_to_that_site_now_A": 2.7, "P_to_that_A": 3.81, "over_the_lowest_form_eV": {"r²SCAN": 1.22}}], "main_hops": [{"hop": 1, "between_forms": ["one that isn't listed", "one that isn't listed"], "atoms_that_move_A": [["Al", 2.79]], "Al_at_the_top": {"height_A": 0.0, "neighbours_A": {"Al": [2.45, 2.69, 2.87, 2.89, 3.15], "Sc": [2.65]}, "next_atom_beyond_those_A": 3.33, "Voronoi_volume_A3": 21.5}, "top_over_the_lowest_form_eV": {"r²SCAN": 1.37}}, {"hop": 2, "between_forms": ["B", "B"], "atoms_that_move_A": [["P", 2.97]], "P_at_the_top": {"height_A": 0.35, "neighbours_A": {"Al": [2.37, 2.66, 2.68, 2.74, 2.76], "Sc": [2.51, 2.79]}, "next_atom_beyond_those_A": 3.58, "Voronoi_volume_A3": 18.7, "Bader_charge_e": -2.13}, "top_over_its_two_ends_eV": {"r²SCAN": [1.31, 1.31]}, "top_over_the_lowest_form_eV": {"r²SCAN": 1.42}}, {"hop": 3, "between_forms": ["A", "C"], "atoms_that_move_A": [["P", 3.05]], "P_at_the_top": {"height_A": 0.53, "neighbours_A": {"Al": [2.4, 2.57, 2.67, 2.77, 2.78], "Sc": [2.49, 2.77]}, "next_atom_beyond_those_A": 3.58, "Voronoi_volume_A3": 18.7, "Bader_charge_e": -2.12}, "top_over_its_two_ends_eV": {"r²SCAN": [1.44, 1.23]}, "top_over_the_lowest_form_eV": {"r²SCAN": 1.44}}, {"hop": 4, "between_forms": ["one that isn't listed", "one that isn't listed"], "atoms_that_move_A": [["Al", 2.86]], "Al_at_the_top": {"height_A": 1.9, "neighbours_A": {"P": [2.41], "Al": [2.61, 2.65], "Sc": [2.83, 2.85]}, "next_atom_beyond_those_A": 3.36, "Voronoi_volume_A3": 21.7}, "top_over_the_lowest_form_eV": {"r²SCAN": 1.45}}, {"hop": 5, "between_forms": ["F", "D"], "atoms_that_move_A": [["P", 3.36]], "P_at_the_top": {"height_A": 0.09, "neighbours_A": {"Al": [2.36, 2.61, 2.69, 2.96, 3.04], "Sc": [2.7, 3.1]}, "next_atom_beyond_those_A": 3.56, "Voronoi_volume_A3": 21.3, "Bader_charge_e": -1.83}, "top_over_its_two_ends_eV": {"r²SCAN": [0.59, 0.82]}, "top_over_the_lowest_form_eV": {"r²SCAN": 1.68}}, {"hop": 6, "between_forms": ["E", "G"], "atoms_that_move_A": [["Al", 2.77]], "Al_at_the_top": {"height_A": 2.14, "neighbours_A": {"Al": [2.55, 2.76, 2.86, 3.14, 3.22, 3.32], "Sc": [2.79]}, "next_atom_beyond_those_A": 3.56, "Voronoi_volume_A3": 23.5}, "top_over_its_two_ends_eV": {"r²SCAN": [0.73, 0.53]}, "top_over_the_lowest_form_eV": {"r²SCAN": 1.75}}], "lowest_route_along_[1-10]": {"hops_in_a_repeat": 24, "repeat_A": {"[1-10]": 11.56, "[11-1]": 0.0}, "highest_hop": 4, "migration_barrier_eV": {"r²SCAN": 1.45, "PBEsol": 1.4, "RPBE": 1.26}}, "lowest_route_along_[11-1]": {"hops_in_a_repeat": 14, "repeat_A": {"[1-10]": 0.0, "[11-1]": 7.08}, "highest_hop": 6, "migration_barrier_eV": {"r²SCAN": 1.75, "PBEsol": 1.67, "RPBE": 1.48}}}], "result": {"in the perfect crystal": {"migration_barrier_eV": {"r²SCAN": 1.29, "PBEsol": 1.14, "RPBE": 1.08}}, "along [1-10]": {"migration_barrier_eV": {"r²SCAN": 1.45, "PBEsol": 1.4, "RPBE": 1.26}}, "along [11-1]": {"migration_barrier_eV": {"r²SCAN": 1.75, "PBEsol": 1.67, "RPBE": 1.48}}, "segregation_energy_eV_negative_if_bound": {"r²SCAN": -1.55, "PBEsol": -1.42, "RPBE": -1.29}, "easiest_top_over_the_lowest_state_in_the_perfect_crystal_eV": {"r²SCAN": -0.1, "PBEsol": -0.02, "RPBE": -0.03}, "easiest_direction_less_the_perfect_crystal_eV": {"r²SCAN": 0.16, "PBEsol": 0.26, "RPBE": 0.18}, "agreement": "The methods agree on the sign. In r²SCAN, PBEsol and RPBE the migration barrier is higher along the boundary. They span 0.10 eV, or 38% of the largest.", "with_the_segregation_energy_counted": {"about": "That difference plus the segregation energy is the change in the activation energy of the flux that this defect carries, while it's dilute and in equilibrium with the perfect crystal. A strongly bound one soon fills its sites, and then gains less. Another defect may carry more.", "easiest_direction_less_the_perfect_crystal_eV": {"r²SCAN": -1.39, "PBEsol": -1.16, "RPBE": -1.11}, "agreement": "The methods agree on the sign. In r²SCAN, PBEsol and RPBE that flux has a lower activation energy along the boundary. They span 0.28 eV, or 20% of the largest."}, "log10_rates": {"about": "The common logarithm of (kT/h) exp(−E/kT), per second, with that migration barrier as E. The prefactor is assumed, and entropies and correlation are left out, so it may be off by a few powers of ten. It's for a defect that is already there.", "at_100_C": {"easiest direction": {"r²SCAN": -6.7, "PBEsol": -6.0, "RPBE": -4.1, "spread": 2.6}, "perfect crystal": {"r²SCAN": -4.5, "PBEsol": -2.5, "RPBE": -1.7, "spread": 2.8}}, "at_400_C": {"easiest direction": {"r²SCAN": 2.3, "PBEsol": 2.7, "RPBE": 3.7, "spread": 1.4}, "perfect crystal": {"r²SCAN": 3.5, "PBEsol": 4.6, "RPBE": 5.1, "spread": 1.6}}}}, "structures": {"of": "P in place of Al, with one Al vacancy, at the boundary, relaxed in r²SCAN", "cell_A": [[11.5587, 7.0782, 0.0], [-11.5587, 7.0782, 0.0], [0.0, 0.0, 25.6101]], "boundary_at_z_A": 12.81, "symbols": "Sc Sc Sc Sc Sc Sc Sc Sc Sc Sc Al Al Al Al Al Al Al Al Al Al Al Al Al Al Al Al Al Al Al Al Al Al Al Al Al Al Al Al Al Al Sc Sc Sc Sc Sc Sc Sc Sc Sc Sc Sc Sc Sc Sc Sc Sc Sc Sc Sc Sc Sc Sc Sc Sc Sc Sc Sc Sc Sc Sc Sc Sc Sc Sc Sc Sc Sc Sc Sc Sc Sc Sc Sc Sc Sc Sc Sc Sc Sc Sc Al Al Al Al Al Al Al Al Al Al Al Al Al Al Al Al Al Al Al Al Al Al Al Al Al Al Al Al Al Al Al Al Al Al Al Al Al Al Al Al Al Al Al Al Al Al Al Al Al Al Al Al Al Al Al Al Al Al Al Al Al Al Al Al Al Al Al Al Al Al Al Al Al Al Al Al Al Al Al Al Al Al Al Al Al Al Al Al Al Al Al Al Al Al Al Al Al Al Al Al Al Al Al Al Al Al Al Al Al Al Al Al Al Al Al Al Al Al Al Al Al Al Al Al Al Al Al Al Al Al Al Al Al Al Al Al Al Al Al Al Al Al Al Al Al Al Al Al P", "lowest_form_A": [[0.0, 2.24, 0.12], [2.96, 2.21, 0.86], [8.6, 2.21, 0.86], [2.88, 4.8, 23.65], [8.68, 4.8, 23.65], [0.0, 9.32, 0.12], [2.96, 9.29, 0.86], [8.6, 9.29, 0.86], [2.88, 11.88, 23.65], [8.68, 11.88, 23.65], [4.39, 4.61, 0.35], [7.17, 4.61, 0.35], [1.48, 4.7, 0.42], [10.07, 4.7, 0.42], [5.78, 2.12, 0.87], [1.39, 7.02, 1.83], [10.17, 7.02, 1.83], [7.18, 6.94, 1.86], [4.37, 6.94, 1.86], [5.78, 4.84, 23.7], [0.0, 4.73, 23.75], [10.0, 0.05, 24.72], [7.21, 0.09, 24.72], [4.35, 0.09, 24.72], [1.56, 0.05, 24.72], [4.39, 11.69, 0.35], [7.17, 11.69, 0.35], [1.48, 11.78, 0.42], [10.07, 11.78, 0.42], [5.78, 9.2, 0.87], [1.39, 14.1, 1.83], [10.17, 14.1, 1.83], [7.18, 14.02, 1.86], [4.37, 14.02, 1.86], [5.78, 11.91, 23.7], [0.0, 11.81, 23.75], [10.0, 7.13, 24.72], [7.21, 7.17, 24.72], [4.35, 7.17, 24.72], [1.56, 7.13, 24.72], [5.78, 4.56, 2.78], [0.0, 4.62, 2.78], [8.68, 6.96, 4.36], [2.88, 6.96, 4.36], [0.0, 2.25, 5.98], [5.79, 2.24, 6.02], [2.9, 4.6, 7.77], [8.66, 4.6, 7.75], [5.78, 6.93, 9.34], [-0.01, 6.99, 9.44], [8.71, 2.29, 11.08], [2.88, 2.26, 10.85], [0.0, 4.83, 12.94], [8.58, 4.72, 13.62], [2.96, 4.85, 13.66], [5.79, 2.53, 15.53], [-0.01, 2.44, 15.58], [2.88, 0.1, 17.14], [8.68, 0.12, 17.11], [0.0, 4.82, 18.77], [5.78, 4.84, 18.79], [8.66, 2.47, 20.56], [2.89, 2.47, 20.56], [5.78, 0.13, 22.13], [-0.0, 0.1, 22.21], [5.78, 11.64, 2.78], [0.0, 11.69, 2.78], [8.68, 14.05, 4.38], [2.89, 14.04, 4.36], [-0.01, 9.33, 6.0], [5.78, 9.31, 6.0], [2.9, 11.68, 7.76], [8.67, 11.69, 7.78], [5.78, 14.04, 9.37], [0.0, 14.05, 9.41], [8.68, 9.32, 10.85], [2.9, 9.34, 10.85], [-0.03, 11.82, 12.89], [8.61, 11.97, 13.65], [2.96, 11.94, 13.67], [5.79, 9.59, 15.58], [-0.01, 9.53, 15.5], [2.89, 7.18, 17.16], [8.67, 7.18, 17.15], [0.0, 11.89, 18.78], [5.78, 11.92, 18.79], [8.67, 9.55, 20.56], [2.89, 9.54, 20.56], [5.78, 7.21, 22.14], [-0.0, 7.18, 22.2], [8.66, 4.57, 2.74], [2.9, 4.57, 2.75], [1.43, 2.22, 3.42], [10.14, 2.22, 3.42], [7.22, 2.2, 3.48], [4.34, 2.2, 3.48], [0.0, 6.98, 4.36], [5.78, 6.96, 4.36], [1.45, 4.62, 5.23], [10.12, 4.61, 5.22], [7.23, 4.6, 5.23], [4.33, 4.6, 5.23], [8.68, 2.24, 6.02], [2.89, 2.25, 6.0], [4.33, 6.95, 6.86], [7.23, 6.95, 6.86], [10.12, 6.96, 6.87], [1.44, 6.97, 6.88], [0.0, 4.62, 7.76], [5.78, 4.58, 7.76], [7.25, 2.23, 8.55], [4.36, 2.23, 8.51], [10.11, 2.25, 8.55], [1.44, 2.24, 8.48], [8.66, 6.93, 9.38], [2.9, 6.94, 9.39], [1.49, 4.69, 10.38], [10.09, 4.66, 10.31], [7.2, 4.62, 10.47], [4.35, 4.64, 10.47], [5.82, 2.27, 11.0], [-0.0, 2.34, 10.95], [1.56, 7.02, 11.92], [4.36, 6.96, 11.92], [7.21, 6.94, 11.92], [10.0, 6.99, 11.91], [4.34, 2.45, 13.17], [1.48, 2.36, 13.22], [5.77, 4.96, 13.67], [10.18, 0.06, 14.61], [1.38, 0.04, 14.62], [4.41, 0.15, 14.65], [7.21, 0.19, 14.6], [2.9, 2.51, 15.55], [8.64, 2.47, 15.48], [10.12, 4.83, 16.22], [1.42, 4.85, 16.21], [4.33, 4.87, 16.27], [7.23, 4.85, 16.23], [-0.01, 0.08, 17.14], [5.79, 0.13, 17.14], [10.12, 2.46, 17.99], [1.44, 2.45, 18.02], [4.33, 2.47, 18.01], [7.23, 2.46, 18.0], [2.88, 4.82, 18.79], [8.68, 4.81, 18.78], [7.24, 0.13, 19.65], [4.33, 0.12, 19.65], [1.44, 0.11, 19.67], [10.12, 0.12, 19.66], [-0.0, 2.46, 20.55], [5.78, 2.48, 20.54], [4.33, 4.86, 21.27], [7.23, 4.85, 21.27], [1.43, 4.83, 21.28], [10.13, 4.83, 21.28], [2.9, 0.12, 22.18], [8.66, 0.12, 22.18], [10.06, 2.38, 23.17], [1.49, 2.38, 23.17], [4.36, 2.42, 23.28], [7.2, 2.42, 23.28], [8.66, 11.65, 2.75], [2.9, 11.65, 2.75], [1.42, 9.3, 3.42], [10.14, 9.3, 3.41], [7.22, 9.28, 3.48], [4.34, 9.28, 3.47], [0.0, 14.06, 4.35], [5.78, 14.04, 4.36], [1.45, 11.69, 5.22], [10.12, 11.7, 5.23], [7.23, 11.69, 5.24], [4.34, 11.69, 5.24], [8.68, 9.33, 5.99], [2.88, 9.33, 6.0], [4.33, 14.03, 6.88], [7.24, 14.04, 6.89], [10.12, 14.05, 6.9], [1.44, 14.04, 6.87], [-0.0, 11.69, 7.75], [5.78, 11.67, 7.77], [7.23, 9.28, 8.47], [4.33, 9.29, 8.47], [10.13, 9.31, 8.48], [1.42, 9.32, 8.49], [8.65, 14.06, 9.43], [2.91, 14.02, 9.39], [1.5, 11.76, 10.36], [10.06, 11.76, 10.38], [7.21, 11.74, 10.51], [4.36, 11.74, 10.49], [5.79, 9.31, 10.9], [0.02, 9.4, 11.0], [1.54, 14.08, 11.92], [4.33, 14.07, 11.92], [7.18, 14.03, 11.92], [10.01, 14.06, 11.92], [7.18, 9.53, 13.16], [4.42, 9.54, 13.16], [10.07, 9.43, 13.22], [1.62, 9.43, 13.23], [5.79, 12.04, 13.65], [10.15, 7.08, 14.61], [1.4, 7.11, 14.63], [4.38, 7.2, 14.67], [7.2, 7.19, 14.65], [2.92, 9.59, 15.57], [8.66, 9.58, 15.54], [10.14, 11.93, 16.2], [1.42, 11.92, 16.21], [4.35, 11.96, 16.27], [7.22, 11.98, 16.25], [0.0, 7.18, 17.14], [5.78, 7.18, 17.15], [10.11, 9.53, 18.02], [1.44, 9.53, 18.0], [4.34, 9.54, 18.03], [7.23, 9.54, 18.03], [2.88, 11.9, 18.78], [8.68, 11.9, 18.78], [7.23, 7.2, 19.66], [4.33, 7.2, 19.66], [1.44, 7.19, 19.67], [10.12, 7.18, 19.67], [-0.0, 9.53, 20.54], [5.78, 9.57, 20.55], [4.33, 11.94, 21.27], [7.23, 11.94, 21.27], [1.43, 11.91, 21.28], [10.12, 11.91, 21.28], [2.9, 7.2, 22.19], [8.66, 7.2, 22.18], [10.06, 9.46, 23.17], [1.49, 9.46, 23.18], [4.36, 9.49, 23.28], [7.2, 9.49, 23.28], [10.1, 2.44, 13.28]], "top_of_the_easiest_route_A": [[0.0, 2.24, 0.12], [2.96, 2.21, 0.86], [8.6, 2.21, 0.86], [2.88, 4.8, 23.65], [8.68, 4.8, 23.65], [0.0, 9.32, 0.12], [2.96, 9.29, 0.86], [8.6, 9.29, 0.86], [2.88, 11.88, 23.65], [8.68, 11.88, 23.65], [4.39, 4.61, 0.35], [7.17, 4.61, 0.35], [1.48, 4.7, 0.42], [10.07, 4.7, 0.42], [5.78, 2.12, 0.87], [1.39, 7.02, 1.83], [10.17, 7.02, 1.83], [7.18, 6.94, 1.86], [4.37, 6.94, 1.86], [5.78, 4.84, 23.7], [0.0, 4.73, 23.75], [10.0, 0.05, 24.72], [7.21, 0.09, 24.72], [4.35, 0.09, 24.72], [1.56, 0.05, 24.72], [4.39, 11.69, 0.35], [7.17, 11.69, 0.35], [1.48, 11.78, 0.42], [10.07, 11.78, 0.42], [5.78, 9.2, 0.87], [1.39, 14.1, 1.83], [10.17, 14.1, 1.83], [7.18, 14.02, 1.86], [4.37, 14.02, 1.86], [5.78, 11.91, 23.7], [0.0, 11.81, 23.75], [10.0, 7.13, 24.72], [7.21, 7.17, 24.72], [4.35, 7.17, 24.72], [1.56, 7.13, 24.72], [5.78, 4.56, 2.78], [0.0, 4.62, 2.78], [8.68, 6.97, 4.35], [2.88, 6.97, 4.36], [-0.0, 2.26, 5.98], [5.78, 2.24, 6.01], [2.89, 4.61, 7.76], [8.67, 4.61, 7.73], [5.77, 6.96, 9.31], [-0.01, 6.97, 9.41], [8.59, 2.28, 11.05], [2.86, 2.28, 10.85], [0.01, 4.81, 12.9], [8.54, 4.72, 13.61], [2.97, 4.86, 13.66], [5.78, 2.55, 15.5], [-0.01, 2.46, 15.59], [2.89, 0.11, 17.15], [8.7, 0.1, 17.14], [0.0, 4.81, 18.78], [5.79, 4.83, 18.79], [8.66, 2.46, 20.56], [2.9, 2.46, 20.56], [5.78, 0.13, 22.13], [0.0, 0.09, 22.21], [5.78, 11.64, 2.78], [0.0, 11.69, 2.78], [8.67, 14.05, 4.37], [2.88, 14.04, 4.36], [-0.01, 9.34, 6.0], [5.78, 9.32, 6.0], [2.89, 11.69, 7.78], [8.67, 11.7, 7.76], [5.78, 14.05, 9.38], [-0.01, 14.05, 9.41], [8.67, 9.33, 10.84], [2.9, 9.35, 10.84], [-0.02, 11.9, 12.94], [8.6, 11.96, 13.69], [2.96, 11.94, 13.68], [5.79, 9.6, 15.58], [0.01, 9.52, 15.61], [2.89, 7.19, 17.17], [8.68, 7.18, 17.17], [-0.0, 11.89, 18.77], [5.78, 11.92, 18.8], [8.67, 9.54, 20.57], [2.9, 9.54, 20.57], [5.78, 7.21, 22.14], [0.0, 7.17, 22.21], [8.66, 4.57, 2.74], [2.9, 4.57, 2.74], [1.42, 2.22, 3.41], [10.14, 2.22, 3.41], [7.22, 2.2, 3.48], [4.34, 2.2, 3.47], [-0.0, 6.99, 4.36], [5.78, 6.96, 4.35], [1.44, 4.62, 5.22], [10.12, 4.62, 5.22], [7.22, 4.61, 5.22], [4.33, 4.61, 5.22], [8.67, 2.25, 6.01], [2.88, 2.25, 5.99], [4.32, 6.96, 6.85], [7.23, 6.96, 6.84], [10.12, 6.97, 6.87], [1.43, 6.97, 6.87], [-0.0, 4.62, 7.75], [5.78, 4.6, 7.74], [7.24, 2.24, 8.53], [4.31, 2.22, 8.48], [10.09, 2.25, 8.55], [1.42, 2.24, 8.48], [8.65, 6.95, 9.36], [2.9, 6.96, 9.37], [1.49, 4.69, 10.35], [10.03, 4.67, 10.39], [7.18, 4.67, 10.32], [4.35, 4.68, 10.46], [5.72, 2.29, 10.9], [-0.01, 2.34, 10.94], [1.57, 7.04, 11.91], [4.35, 6.99, 11.9], [7.19, 6.94, 11.89], [9.98, 7.01, 11.92], [4.34, 2.42, 13.16], [10.32, 2.32, 13.22], [1.46, 2.37, 13.23], [5.74, 5.04, 13.67], [10.37, -0.09, 14.64], [1.39, 0.04, 14.64], [4.35, 0.14, 14.67], [8.29, 1.48, 14.7], [2.89, 2.52, 15.56], [10.11, 4.82, 16.2], [1.41, 4.86, 16.21], [4.33, 4.88, 16.28], [7.24, 4.86, 16.26], [-0.01, 0.07, 17.13], [5.82, 0.13, 17.08], [10.11, 2.44, 18.02], [1.45, 2.45, 18.02], [4.35, 2.46, 18.01], [7.25, 2.46, 17.95], [2.89, 4.82, 18.79], [8.68, 4.82, 18.79], [7.24, 0.13, 19.64], [4.34, 0.13, 19.64], [1.44, 0.1, 19.67], [10.12, 0.11, 19.68], [0.0, 2.45, 20.56], [5.79, 2.48, 20.52], [4.34, 4.85, 21.27], [7.23, 4.85, 21.27], [1.44, 4.83, 21.28], [10.13, 4.83, 21.28], [2.91, 0.12, 22.18], [8.66, 0.12, 22.18], [10.06, 2.38, 23.17], [1.5, 2.38, 23.18], [4.36, 2.42, 23.28], [7.2, 2.42, 23.27], [8.66, 11.65, 2.75], [2.9, 11.65, 2.75], [1.42, 9.3, 3.42], [10.14, 9.3, 3.41], [7.22, 9.28, 3.47], [4.33, 9.28, 3.47], [0.0, 14.06, 4.35], [5.78, 14.04, 4.36], [1.44, 11.7, 5.23], [10.11, 11.7, 5.23], [7.22, 11.7, 5.24], [4.33, 11.69, 5.24], [8.68, 9.34, 5.98], [2.88, 9.34, 5.99], [4.33, 14.03, 6.88], [7.23, 14.04, 6.89], [10.11, 14.06, 6.89], [1.44, 14.04, 6.88], [-0.0, 11.69, 7.76], [5.78, 11.68, 7.76], [7.23, 9.31, 8.46], [4.33, 9.3, 8.46], [10.12, 9.32, 8.48], [1.43, 9.32, 8.48], [8.64, 14.05, 9.44], [2.9, 14.03, 9.4], [1.49, 11.77, 10.39], [10.05, 11.76, 10.37], [7.21, 11.72, 10.44], [4.37, 11.75, 10.52], [5.79, 9.32, 10.88], [0.01, 9.43, 10.92], [1.55, 14.1, 11.92], [4.33, 14.07, 11.96], [7.14, 13.96, 12.03], [9.96, 14.06, 11.94], [7.18, 9.52, 13.16], [4.42, 9.58, 13.15], [10.07, 9.44, 13.22], [1.52, 9.47, 13.22], [5.8, 12.07, 13.7], [10.14, 7.09, 14.62], [1.47, 7.15, 14.63], [4.38, 7.24, 14.67], [7.21, 7.19, 14.66], [2.92, 9.59, 15.56], [8.65, 9.57, 15.55], [10.1, 11.9, 16.26], [1.42, 11.93, 16.22], [4.34, 11.96, 16.28], [7.22, 11.97, 16.27], [0.01, 7.18, 17.19], [5.79, 7.18, 17.14], [10.12, 9.52, 18.04], [1.46, 9.53, 18.04], [4.34, 9.54, 18.04], [7.23, 9.55, 18.03], [2.88, 11.9, 18.79], [8.68, 11.9, 18.8], [7.24, 7.2, 19.66], [4.34, 7.2, 19.66], [1.45, 7.18, 19.68], [10.12, 7.18, 19.68], [-0.0, 9.53, 20.54], [5.78, 9.57, 20.56], [4.33, 11.94, 21.27], [7.23, 11.94, 21.27], [1.43, 11.91, 21.28], [10.13, 11.91, 21.28], [2.91, 7.2, 22.19], [8.66, 7.2, 22.19], [10.06, 9.46, 23.18], [1.5, 9.46, 23.18], [4.36, 9.49, 23.29], [7.2, 9.49, 23.28], [6.91, 2.63, 13.1]]}, "run_times": ["search for forms and paths on the learned potential PET-MAD (239 atoms): 3,242 s on 16 vCPUs (AMD EPYC).", "r²SCAN relaxations of forms, paths and saddles in the DFT code, 46 runs (107 to 239 atoms): 153 to 982 s each on 8 vCPUs (AMD EPYC, AMD EPYC 9755, Intel Xeon, Intel Xeon 6975P-C, Intel Xeon Platinum 8259CL).", "search for forms and paths on the learned potential PET-MAD, 9 runs (107 to 239 atoms): 4 to 292 s each on 8 vCPUs (AMD EPYC, Intel Xeon).", "r²SCAN single point, with a search for lower electronic states, in the DFT code, 12 runs (239 to 240 atoms): 777 to 1,745 s each on 16 vCPUs (AMD EPYC, Intel Xeon, Intel Xeon 6975P-C).", "r²SCAN single point, with a search for lower electronic states, in the DFT code, 2 runs (239 atoms): 46 to 52 s each on one H100.", "PBEsol stresses of the perfect crystal, for its lattice, in the DFT code (4 atoms): 5 s on 16 vCPUs (AMD EPYC).", "PBEsol single point, with a search for lower electronic states, in the DFT code, 4 runs (239 atoms): 23 to 27 s each on one H100.", "RPBE stresses of the perfect crystal, for its lattice, in the DFT code (4 atoms): 5 s on 16 vCPUs (AMD EPYC).", "RPBE single point, with a search for lower electronic states, in the DFT code, 4 runs (239 atoms): 24 to 27 s each on one H100.", "PBEsol single point, with a search for lower electronic states, in the DFT code (240 atoms): 476 s on 16 vCPUs (AMD EPYC).", "RPBE single point, with a search for lower electronic states, in the DFT code (240 atoms): 555 s on 16 vCPUs (AMD EPYC).", "r²SCAN single point, with a search for lower electronic states, in the DFT code, 6 runs (107 to 108 atoms): 129 to 346 s each on 8 vCPUs (AMD EPYC, Intel Xeon).", "PBEsol single point, with a search for lower electronic states, in the DFT code, 3 runs (107 to 108 atoms): 71 to 197 s each on 8 vCPUs (AMD EPYC, Intel Xeon).", "RPBE single point, with a search for lower electronic states, in the DFT code, 3 runs (107 to 108 atoms): 58 to 95 s each on 8 vCPUs (AMD EPYC, Intel Xeon)."]}